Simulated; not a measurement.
{"material": "P-6m2 TaN(10-11) on P2₁/m PbTi₃O₇(100)", "family": "metals on semiconductors and insulators", "design": {"substrate": "PbTi3O7", "film": "TaN P-6m2", "fit": 1}, "method": "One abrupt interface between two stoichiometric slabs in vacuum, at 0 K, with the film strained to the substrate. Indices are on the axes of each space group's standard setting. Each crystal was relaxed beforehand in r²SCAN+rVV10 in VASP. The learned potential PET-MAD ranked its faces and endings, and with D3 chose the arrangement, and but for magnetic metals and some other magnets set the film's thinning and inner displacements and each slab's far face, which DFT holds as they are. r²SCAN+rVV10 in our DFT code (PAW, 480 eV, dipole correction) relaxed up to 6 Å on each side of the interface, and the same atoms of each slab alone, for up to three pairs of endings. The values are those of the pair with the highest work of separation less the cost of its two cuts, which is the potential's less what the bare slabs gain in DFT. Band edges are those of the unstrained bulk crystals in HSE06, plus any spin–orbit shift from r²SCAN in VASP, lined up by the atoms' potentials in each slab's middle, and followed to the interface along any field there.", "check_against_measurements": {"summary": "The barriers were compared with published measurements on 249 pairs, whatever face was measured and with a pair's two barriers related by its measured gap, and were 0.45 eV off for electrons and 0.53 for holes (root mean square), with the largest misses on wide gaps. Their differences between two substrates under one metal beat predicting none, though for electrons only narrowly without the gaps of over 5 eV, but those between two metals on one substrate didn't: they were 0.44 eV off against 0.38, though 70% of those measured at 0.2 eV or more had the right sign. The works were compared with those of 62 pairs, mostly from liquid drops on ceramics or glass and then raised by 28% (the median by which the solid metals' calculated surface energies exceed their liquids' measured surface tensions), and were 0.76 J/m² too high on average, most of all on nitrides, SiC and diamond, and their differences were worse than predicting none (1.04 against 0.54 J/m²). The dipole is unchecked. Where two metals' barriers were calculated to differ by 0.65 eV or more, the measured difference was typically a third of that, so a ranking of metals is the calculation's, and may not hold in real contacts. The 25 electron barriers that were calculated at 0.6 eV or less, with 1.5 eV or more for holes, were 0.5 eV too low on average. About a fifth of the library was added after this comparison: most of its magnets, ordered alloys and semimetals, every crystal of over 24 atoms, and those with Pr, Nd or a noble gas. Eleven electron barriers with those metals, seven of them Cr's, were then 0.77 eV off, or 0.43 without Cr on BN, which was 2.2 eV too low. Three more were stopped unfinished.", "properties": {"electron barrier": {"bar": "missed, with an error in a change of substrate of 0.63 eV, against a bar of 0.40 and 1.31 for predicting no change", "least_change_taken_as_resolved": "0.65 eV"}, "hole barrier": {"bar": "missed, with an error in a change of substrate of 0.80 eV, against a bar of 0.40 and 1.71 for predicting no change", "least_change_taken_as_resolved": "0.8 eV"}}, "failed": {"a barrier's change between two metals on one substrate": "an error of 0.44 eV, against a bar of 0.40 and 0.38 for predicting no change", "work of separation": "an error in a change of 1.04 J/m², against a bar of 0.45 and 0.54 for predicting no change"}}, "known_limit": "Against measurements of liquid metals on crystals with a gap, this method's works of separation did worse than predicting no change. They are those of ideal, clean faces, and can be many times the measured ones, above all on diamond, SiC and nitrides.", "warnings": ["Nothing tests how far the two crystals would react in time, or whether this interface could be grown. Other faces, endings or oxygen contents can give very different values."], "caution": "Some of these results are doubtful; see the notes after them.", "substrate": {"formula": "PbTi3O7", "space_group": "P2_1/m", "lattice_lengths_A": [6.585, 3.808, 10.722], "face": "(100)", "cells_in_the_ending": 1, "outer_planes_before_relaxing": "PbO, O at 1.0 Å, TiO₂ at 1.6 Å, Ti at 2.0 Å (the cut goes through a plane of Pb₂O, and leaves it partly filled, with PbO)", "on_the_relaxed_bare_face": "each element's outermost atom lies at a depth of 0.0 Å for Pb, 0.3 Å for O and 1.8 Å for Ti", "hse06_gap_eV": 3.29, "r2scan_rvv10_gap_without_spin_orbit_coupling_eV": 2.32, "spin_orbit_coupling_included": true, "bare_ionisation_energy_eV": 5.73, "bare_electron_affinity_eV": 2.44}, "film": {"formula": "TaN", "space_group": "P-6m2", "lattice_lengths_A": [2.931, 2.931, 2.881], "face": "(10-11)", "cells_in_the_ending": 1, "outer_planes_before_relaxing": "Ta, N at 0.3 Å, Ta at 1.9 Å, N at 2.2 Å", "on_the_relaxed_bare_face": "each element's outermost atom lies at a depth of 0.0 Å for Ta and 0.3 Å for N", "note": "The lattice lengths are the unstrained crystal's, and the bare levels the strained film's.", "bare_work_function_eV": 3.96}, "fit": "7 cells of TaN(10-11) on 2 of PbTi₃O₇(100), with [10-1-2] along [010], in 81.7 Å² and 230 atoms; the film is strained by +4.5% and −0.8% in the plane and −0.6% along its normal", "values": {"electron_barrier_eV": 0.51, "hole_barrier_eV": 2.78, "work_of_separation_J_per_m2": 2.48, "shortest_distance_across_A": 1.87, "interface_dipole_eV": 1.0}, "standard_errors": {"electron_barrier_eV": 0.2, "hole_barrier_eV": 0.2, "interface_dipole_eV": 0.2}, "definitions": {"electron_barrier_eV": "The substrate's conduction edge less the Fermi level.", "hole_barrier_eV": "The Fermi level less the substrate's valence edge.", "work_of_separation_J_per_m2": "The energy to part the interface into two relaxed slabs, with the film still strained.", "shortest_distance_across_A": "The shortest distance between an atom of the substrate and one of the film.", "interface_dipole_eV": "How far joining raises the film's levels against the substrate's, from where a common vacuum level puts them.", "standard_errors": "Rough allowances for tied endings, a field in a slab, charge in r²SCAN's bands or a semimetal's gap on the k-mesh. They aren't statistical, and leave out the method's own error."}, "search": ["the learned potential PET-MAD, with D3's dispersion, relaxed 32 placings, and has a work of separation of 2.47 J/m² for this one", "PbTi₃O₇ ends, before relaxing and in one cell of its face, in PbO, O at 1.0 Å, TiO₂ at 1.6 Å, Ti at 2.0 Å (the cut goes through a plane of Pb₂O, and leaves it partly filled, with PbO)", "TaN ends, before relaxing and in one cell of its face, in Ta, N at 0.3 Å, Ta at 1.9 Å, N at 2.2 Å"], "other_endings": [], "bonding": "shortest distance across 1.87 Å (Ta–O, the film's atom first); contacts within 1.17 times their covalent radii and 0.7 Å of both atoms' shortest: Ta–O 12.2 per nm² at 1.87–2.39 Å, N–Ti 1.2 per nm² at 2.19 Å", "structure": {"cell_A": [[-7.616, 0.0, 0.0], [-3.808, -10.722, 0.0], [0.0, 0.0, 46.08]], "symbols": "Pb O O O Ti O Ti O O Ti O O Ti O O Ti O Ti O O O Pb Pb O O O Ti O Ti O O Ti O O Ti O O Ti O Ti O O O Pb Pb O O O Ti O Ti O O Ti O O Ti O O Ti O Ti O O O Pb Pb O O O Ti O Ti O O Ti O O Ti O O Ti O Ti O O O Pb Pb O O O Ti O Ti O O Ti O O Ti O O Ti O Ti O O O Pb Pb O O O Ti O Ti O O Ti O O Ti O O Ti O Ti O O O Pb N Ta N Ta N Ta N Ta N Ta N Ta N Ta N Ta N Ta N Ta N Ta N Ta N Ta N Ta N Ta N Ta N Ta N Ta N Ta N Ta N Ta N Ta N Ta N Ta N Ta N Ta N Ta N Ta N Ta N Ta N Ta N Ta N Ta N Ta N Ta N Ta N Ta N Ta N Ta N Ta N Ta N Ta N Ta N Ta N Ta N Ta N Ta N Ta N Ta", "substrate_atoms": 132, "positions_from_the_learned_potential_A": [[-4.94, -6.1, 6.91], [-6.56, -4.36, 7.25], [-6.71, -7.09, 7.91], [-4.77, -10.09, 8.47], [-4.75, -1.08, 8.72], [-6.65, -1.59, 8.35], [-6.63, -3.57, 8.8], [-4.74, -3.17, 9.17], [-6.66, -5.23, 9.79], [-6.69, -7.19, 9.74], [-4.78, -7.52, 9.88], [-6.68, -9.14, 10.23], [-4.78, -9.43, 10.37], [-4.75, -0.8, 10.55], [-6.65, -2.91, 11.1], [-4.75, -2.59, 11.42], [-4.75, -4.52, 11.75], [-6.65, -4.94, 11.73], [-6.67, -6.75, 11.76], [-4.77, -9.27, 12.23], [-4.76, -2.07, 13.09], [-6.66, -10.46, 13.34], [-4.76, -7.24, 13.43], [-6.66, -4.91, 13.67], [-6.66, -8.41, 14.47], [-4.76, -0.23, 15.01], [-4.76, -2.05, 15.03], [-6.66, -2.46, 15.05], [-6.66, -4.47, 15.38], [-4.76, -4.05, 15.71], [-6.66, -6.2, 16.21], [-6.66, -8.19, 16.31], [-4.76, -8.5, 16.47], [-6.66, -10.14, 16.81], [-4.76, -10.45, 16.98], [-4.76, -1.72, 17.07], [-6.66, -3.86, 17.58], [-4.76, -3.44, 17.9], [-4.76, -5.45, 18.23], [-6.66, -5.86, 18.25], [-6.66, -7.68, 18.27], [-4.76, -10.22, 18.82], [-4.76, -3.0, 19.61], [-6.66, -0.68, 19.85], [-4.76, -8.17, 19.94], [-6.66, -5.85, 20.19], [-6.63, -9.35, 21.16], [-4.74, -1.1, 21.47], [-4.74, -3.07, 21.52], [-6.67, -3.38, 21.6], [-6.67, -5.37, 21.88], [-4.74, -5.05, 22.2], [-6.67, -7.07, 22.89], [-6.66, -9.04, 22.99], [-4.71, -9.33, 23.2], [-6.67, -0.31, 23.41], [-4.77, -0.57, 23.2], [-4.74, -2.61, 23.49], [-6.66, -4.74, 24.05], [-4.74, -4.45, 24.19], [-4.88, -6.34, 25.45], [-6.68, -6.78, 24.83], [-6.74, -8.52, 24.93], [-4.83, -0.46, 25.69], [-4.85, -3.63, 25.84], [-6.69, -1.93, 25.31], [-8.75, -6.1, 6.91], [-2.75, -4.36, 7.25], [-2.9, -7.09, 7.91], [-8.57, -10.09, 8.47], [-0.94, -1.08, 8.72], [-2.84, -1.59, 8.35], [-2.82, -3.57, 8.8], [-8.55, -3.17, 9.17], [-2.86, -5.23, 9.79], [-2.89, -7.19, 9.74], [-8.59, -7.52, 9.88], [-10.49, -9.14, 10.23], [-8.58, -9.43, 10.37], [-0.95, -0.8, 10.55], [-2.85, -2.91, 11.1], [-0.94, -2.59, 11.42], [-8.56, -4.52, 11.75], [-2.84, -4.94, 11.73], [-2.87, -6.75, 11.76], [-8.58, -9.27, 12.23], [-0.95, -2.07, 13.09], [-10.47, -10.46, 13.34], [-8.57, -7.24, 13.43], [-2.86, -4.91, 13.67], [-10.47, -8.41, 14.47], [-0.95, -0.23, 15.01], [-0.95, -2.05, 15.03], [-2.86, -2.46, 15.05], [-2.86, -4.47, 15.38], [-8.57, -4.05, 15.71], [-2.86, -6.2, 16.21], [-10.47, -8.19, 16.31], [-8.57, -8.5, 16.47], [-10.47, -10.14, 16.81], [-8.57, -10.45, 16.98], [-0.95, -1.72, 17.07], [-2.86, -3.86, 17.58], [-8.57, -3.44, 17.9], [-8.57, -5.45, 18.23], [-2.86, -5.86, 18.25], [-2.86, -7.68, 18.27], [-8.57, -10.22, 18.82], [-8.57, -3.0, 19.61], [-2.86, -0.68, 19.85], [-8.57, -8.17, 19.94], [-2.86, -5.85, 20.19], [-10.5, -9.36, 21.05], [-0.97, -1.1, 21.43], [-8.59, -3.08, 21.53], [-2.85, -3.43, 21.62], [-2.83, -5.49, 21.91], [-8.59, -5.0, 22.3], [-2.84, -7.16, 22.82], [-10.46, -8.99, 22.8], [-8.6, -9.36, 23.08], [-2.84, -0.32, 23.48], [-0.95, -0.58, 23.13], [-1.0, -2.54, 23.58], [-2.82, -4.88, 24.3], [-8.56, -4.36, 24.37], [-8.31, -6.02, 25.65], [-2.8, -6.53, 25.66], [-9.68, -8.2, 25.79], [-0.86, -0.52, 26.19], [-8.48, -3.51, 26.16], [-2.99, -1.89, 25.36], [-7.93, -9.71, 39.17], [-2.67, -0.52, 38.91], [-5.87, -9.71, 37.36], [-8.05, -9.71, 37.05], [-3.72, -0.52, 35.45], [-5.91, -9.71, 35.15], [-1.58, -0.52, 33.59], [-3.77, -0.52, 33.26], [-7.06, -9.7, 31.71], [-1.63, -0.51, 31.39], [-4.93, -0.52, 29.87], [-7.1, -9.69, 29.46], [-2.81, -0.53, 28.04], [-1.17, -2.06, 27.69], [-4.12, -8.18, 39.17], [-10.28, -9.71, 38.91], [-9.68, -8.18, 37.36], [-4.25, -8.18, 37.05], [-3.72, -9.71, 35.45], [-9.72, -8.18, 35.15], [-9.2, -9.71, 33.59], [-3.77, -9.71, 33.26], [-3.25, -8.18, 31.69], [-9.24, -9.71, 31.38], [-4.92, -9.7, 29.79], [-3.29, -8.19, 29.42], [-10.42, -9.77, 27.99], [-4.92, -0.47, 27.61], [-7.93, -6.65, 39.17], [-6.48, -8.18, 38.91], [-5.87, -6.65, 37.36], [-8.05, -6.65, 37.05], [-7.53, -8.18, 35.45], [-5.91, -6.65, 35.15], [-5.39, -8.18, 33.59], [-7.57, -8.18, 33.26], [-7.07, -6.66, 31.7], [-5.43, -8.17, 31.37], [-8.74, -8.18, 29.79], [-7.11, -6.65, 29.42], [-6.62, -8.17, 27.91], [-4.94, -9.81, 27.58], [-4.12, -5.12, 39.17], [-2.67, -6.65, 38.91], [-2.07, -5.12, 37.36], [-4.25, -5.12, 37.05], [-3.72, -6.65, 35.45], [-2.11, -5.12, 35.15], [-9.2, -6.65, 33.59], [-3.77, -6.65, 33.26], [-3.24, -5.13, 31.71], [-9.24, -6.66, 31.36], [-4.92, -6.66, 29.8], [-3.29, -5.14, 29.47], [-2.82, -6.59, 27.85], [-8.77, -8.24, 27.52], [-7.93, -3.59, 39.17], [-6.48, -5.12, 38.91], [-5.87, -3.59, 37.36], [-8.05, -3.59, 37.05], [-7.53, -5.12, 35.45], [-5.91, -3.59, 35.15], [-5.39, -5.12, 33.59], [-7.57, -5.12, 33.26], [-7.07, -3.59, 31.72], [-5.43, -5.13, 31.39], [-8.72, -5.13, 29.79], [-7.1, -3.6, 29.49], [-6.59, -5.1, 27.98], [-4.96, -6.64, 27.57], [-4.12, -2.06, 39.17], [-2.67, -3.59, 38.91], [-2.07, -2.06, 37.36], [-4.25, -2.06, 37.05], [-3.72, -3.59, 35.45], [-2.11, -2.05, 35.15], [-1.58, -3.59, 33.59], [-3.77, -3.59, 33.26], [-3.25, -2.05, 31.73], [-1.62, -3.59, 31.39], [-4.93, -3.59, 29.9], [-3.31, -2.05, 29.52], [-2.8, -3.58, 28.05], [-8.75, -5.05, 27.54], [-0.31, -0.52, 39.17], [-6.48, -2.06, 38.91], [-5.87, -0.52, 37.36], [-0.44, -0.52, 37.05], [-7.53, -2.06, 35.45], [-5.91, -0.52, 35.15], [-5.39, -2.05, 33.59], [-7.57, -2.05, 33.26], [-7.07, -0.52, 31.72], [-5.44, -2.05, 31.4], [-1.11, -2.06, 29.85], [-7.09, -0.53, 29.49], [-6.6, -2.05, 27.99], [-4.92, -3.61, 27.71]], "relaxed_positions_A": [[-4.94, -6.1, 6.91], [-6.56, -4.36, 7.25], [-6.71, -7.09, 7.91], [-4.77, -10.09, 8.47], [-4.75, -1.08, 8.72], [-6.65, -1.59, 8.35], [-6.63, -3.57, 8.8], [-4.74, -3.17, 9.17], [-6.66, -5.23, 9.79], [-6.69, -7.19, 9.74], [-4.78, -7.52, 9.88], [-6.68, -9.14, 10.23], [-4.78, -9.43, 10.37], [-4.75, -0.8, 10.55], [-6.65, -2.91, 11.1], [-4.75, -2.59, 11.42], [-4.75, -4.52, 11.75], [-6.65, -4.94, 11.73], [-6.67, -6.75, 11.76], [-4.77, -9.27, 12.23], [-4.76, -2.07, 13.09], [-6.66, -10.46, 13.34], [-4.76, -7.24, 13.43], [-6.66, -4.91, 13.67], [-6.66, -8.41, 14.47], [-4.76, -0.23, 15.01], [-4.76, -2.05, 15.03], [-6.66, -2.46, 15.05], [-6.66, -4.47, 15.38], [-4.76, -4.05, 15.71], [-6.66, -6.2, 16.21], [-6.66, -8.19, 16.31], [-4.76, -8.5, 16.47], [-6.66, -10.14, 16.81], [-4.76, -10.45, 16.98], [-4.76, -1.72, 17.07], [-6.66, -3.86, 17.58], [-4.76, -3.44, 17.9], [-4.76, -5.45, 18.23], [-6.66, -5.86, 18.25], [-6.66, -7.68, 18.27], [-4.76, -10.22, 18.82], [-4.76, -3.0, 19.61], [-6.66, -0.68, 19.85], [-4.76, -8.17, 19.94], [-6.66, -5.85, 20.19], [-6.63, -9.38, 21.08], [-4.75, -1.08, 21.54], [-4.74, -3.0, 21.57], [-6.67, -3.39, 21.61], [-6.7, -5.41, 21.89], [-4.76, -5.07, 22.18], [-6.68, -7.09, 22.84], [-6.63, -9.13, 22.92], [-4.7, -9.21, 23.16], [-6.67, -0.25, 23.46], [-4.75, -0.39, 23.28], [-4.72, -2.67, 23.5], [-6.7, -4.81, 24.07], [-4.77, -4.7, 24.16], [-4.87, -6.34, 25.42], [-6.68, -6.87, 24.79], [-6.64, -8.61, 24.94], [-4.79, -0.47, 25.52], [-4.77, -3.78, 25.79], [-6.65, -2.09, 25.07], [-8.75, -6.1, 6.91], [-2.75, -4.36, 7.25], [-2.9, -7.09, 7.91], [-8.57, -10.09, 8.47], [-0.94, -1.08, 8.72], [-2.84, -1.59, 8.35], [-2.82, -3.57, 8.8], [-8.55, -3.17, 9.17], [-2.86, -5.23, 9.79], [-2.89, -7.19, 9.74], [-8.59, -7.52, 9.88], [-10.49, -9.14, 10.23], [-8.58, -9.43, 10.37], [-0.95, -0.8, 10.55], [-2.85, -2.91, 11.1], [-0.94, -2.59, 11.42], [-8.56, -4.52, 11.75], [-2.84, -4.94, 11.73], [-2.87, -6.75, 11.76], [-8.58, -9.27, 12.23], [-0.95, -2.07, 13.09], [-10.47, -10.46, 13.34], [-8.57, -7.24, 13.43], [-2.86, -4.91, 13.67], [-10.47, -8.41, 14.47], [-0.95, -0.23, 15.01], [-0.95, -2.05, 15.03], [-2.86, -2.46, 15.05], [-2.86, -4.47, 15.38], [-8.57, -4.05, 15.71], [-2.86, -6.2, 16.21], [-10.47, -8.19, 16.31], [-8.57, -8.5, 16.47], [-10.47, -10.14, 16.81], [-8.57, -10.45, 16.98], [-0.95, -1.72, 17.07], [-2.86, -3.86, 17.58], [-8.57, -3.44, 17.9], [-8.57, -5.45, 18.23], [-2.86, -5.86, 18.25], [-2.86, -7.68, 18.27], [-8.57, -10.22, 18.82], [-8.57, -3.0, 19.61], [-2.86, -0.68, 19.85], [-8.57, -8.17, 19.94], [-2.86, -5.85, 20.19], [-10.48, -9.37, 21.02], [-0.94, -1.09, 21.47], [-8.59, -3.05, 21.58], [-2.86, -3.4, 21.6], [-2.84, -5.5, 21.92], [-8.59, -5.0, 22.27], [-2.84, -7.14, 22.77], [-10.46, -9.03, 22.79], [-8.58, -9.21, 23.08], [-2.82, -0.33, 23.51], [-0.94, -0.46, 23.16], [-1.01, -2.58, 23.55], [-2.85, -4.87, 24.14], [-8.6, -4.54, 24.46], [-8.19, -6.25, 25.84], [-2.78, -6.52, 25.52], [-9.76, -8.23, 25.59], [-0.82, -0.46, 26.04], [-8.4, -3.48, 26.08], [-2.99, -2.12, 25.1], [-7.93, -9.61, 39.04], [-2.68, -0.42, 38.78], [-5.88, -9.61, 37.23], [-8.06, -9.61, 36.92], [-3.73, -0.42, 35.32], [-5.92, -9.61, 35.02], [-1.59, -0.42, 33.46], [-3.77, -0.42, 33.14], [-7.05, -9.6, 31.55], [-1.61, -0.4, 31.25], [-4.9, -0.41, 29.7], [-7.08, -9.58, 29.31], [-2.78, -0.43, 27.89], [-1.14, -1.95, 27.54], [-4.13, -8.08, 39.04], [-10.29, -9.61, 38.78], [-9.69, -8.08, 37.23], [-4.25, -8.08, 36.92], [-3.73, -9.61, 35.32], [-9.73, -8.08, 35.02], [-9.2, -9.61, 33.46], [-3.77, -9.61, 33.14], [-3.24, -8.08, 31.55], [-9.23, -9.6, 31.24], [-4.9, -9.61, 29.63], [-3.26, -8.1, 29.3], [-10.39, -9.68, 27.85], [-4.9, -0.4, 27.43], [-7.93, -6.55, 39.04], [-6.48, -8.08, 38.78], [-5.88, -6.55, 37.23], [-8.06, -6.55, 36.92], [-7.53, -8.08, 35.32], [-5.92, -6.55, 35.02], [-5.4, -8.08, 33.46], [-7.58, -8.08, 33.14], [-7.05, -6.55, 31.56], [-5.42, -8.08, 31.24], [-8.71, -8.08, 29.62], [-7.08, -6.55, 29.34], [-6.57, -8.04, 27.81], [-4.88, -9.74, 27.41], [-4.13, -5.02, 39.04], [-2.68, -6.55, 38.78], [-2.07, -5.02, 37.23], [-4.25, -5.02, 36.92], [-3.73, -6.55, 35.32], [-2.11, -5.01, 35.02], [-9.2, -6.55, 33.46], [-3.77, -6.55, 33.14], [-3.24, -5.03, 31.57], [-9.23, -6.56, 31.24], [-4.9, -6.56, 29.68], [-3.26, -5.02, 29.37], [-2.76, -6.51, 27.71], [-8.73, -8.04, 27.32], [-7.93, -3.48, 39.04], [-6.48, -5.02, 38.78], [-5.88, -3.49, 37.23], [-8.06, -3.48, 36.92], [-7.53, -5.02, 35.32], [-5.92, -3.48, 35.02], [-5.4, -5.01, 33.46], [-7.58, -5.02, 33.14], [-7.06, -3.49, 31.59], [-5.42, -5.03, 31.27], [-8.71, -5.03, 29.68], [-7.08, -3.49, 29.39], [-6.57, -5.01, 27.88], [-4.93, -6.59, 27.49], [-4.13, -1.95, 39.04], [-2.68, -3.49, 38.78], [-2.07, -1.95, 37.23], [-4.25, -1.95, 36.92], [-3.73, -3.48, 35.32], [-2.11, -1.95, 35.02], [-1.59, -3.48, 33.46], [-3.77, -3.48, 33.14], [-3.24, -1.94, 31.59], [-1.62, -3.49, 31.27], [-4.91, -3.49, 29.77], [-3.27, -1.93, 29.4], [-2.77, -3.46, 27.93], [-8.73, -4.96, 27.48], [-0.32, -0.42, 39.04], [-6.48, -1.95, 38.78], [-5.88, -0.42, 37.23], [-0.45, -0.42, 36.92], [-7.53, -1.95, 35.32], [-5.92, -0.42, 35.02], [-5.4, -1.95, 33.46], [-7.58, -1.95, 33.14], [-7.05, -0.41, 31.57], [-5.43, -1.95, 31.28], [-1.09, -1.95, 29.7], [-7.07, -0.42, 29.36], [-6.56, -1.96, 27.86], [-4.9, -3.48, 27.63]], "largest_force_eV_per_A": 0.061}, "notes_on_the_results": {"warnings": ["PbTi₃O₇'s bare levels, and so the dipole, are those of its partly filled plane, and may be far from a real surface's. So may the line-up, where the crystals hardly bond.", "The Fermi level has reached r²SCAN's own conduction band, whose carriers hold it back, so the barriers are less sure. The edges are read just behind the relaxed atoms.", "The joined cell has rearranged, moving an atom of Pb in PbTi₃O₇ by 1.4 Å, and another search could end elsewhere.", "The crystals have begun to react or mix, and the values include that. These atoms have lost at least half of their shortest bonds to their own crystal, and are bonded to the other: 2 O of PbTi₃O₇ (from Ti to Ta)."]}, "run_times": ["structure search with the learned potential PET-MAD and D3 (230 atoms): 669 s on 16 vCPUs (AMD EPYC).", "r²SCAN+rVV10 potentials and edges of a bulk crystal in our DFT code (22 atoms): 18 s on 16 vCPUs (AMD EPYC).", "HSE06 band edges of a bulk crystal in our DFT code (22 atoms): 10 s on 60 vCPUs (AMD EPYC).", "r²SCAN+rVV10 relaxation of a slab in our DFT code, 3 runs (98 to 230 atoms): 87 to 1,848 s each on 16 vCPUs (Intel Xeon).", "r²SCAN+rVV10 single point of a slab in our DFT code (230 atoms): 400 s on 60 vCPUs (Intel Xeon).", "r²SCAN+rVV10 single point of a slab in our DFT code, 2 runs (98 to 132 atoms): 197 to 262 s each on 16 vCPUs (Intel Xeon)."]}